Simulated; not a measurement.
{"series": "Ideal strengths of wurtzite ZnO", "what_changes": "the load", "about": "These values are gathered from the members' own records, and the series may have further members that aren't given here. A pair of members is compared in the methods that have both. The methods disagree on it if two put it in opposite orders, each by more than any stated margin, and it's otherwise too close to tell if one is within that margin. Signs are counted likewise. A percentage is null where the mean size is within the margin. Agreement between methods doesn't show that they're right.", "quantities": [{"quantity": "the peak stress, in GPa", "methods_and_checks": [{"for": ["tension along [0 0 0 1]", "tension along [1 0 -1 0]", "tension along [1 0 -1 1]", "tension along [2 -1 -1 0]", "tension along [2 -1 -1 3]"], "about": "The ideal strength is the first peak of the true stress against the engineering strain, along a path that keeps the cell's periodicity and the symmetry that the load leaves. It is an upper bound for a crystal with no defects, and real ones usually fail far below it. Each functional followed its own path in VASP 6.6.1 (a patched build), but any value of HSE06's is an estimate from a single point. On the cases calculated so far, the main method missed its check against published measurements, most of them taken from abstracts or at second hand: the limit in tension should be at least the strength of the best whiskers, nanowires and sheets, and was 2.4 times that at the median of 31 axes. But it was over 10% below in 5, mostly fcc metals along [1 1 0], whose measurements are themselves doubtful. Over all, the order was right in 84% of the pairs whose measurements differ by over 30%."}, {"for": ["compression along [0 0 0 1]", "compression along [1 0 -1 0]", "compression along [2 -1 -1 0]", "uniaxial strain normal to (0 0 0 1)", "uniaxial strain normal to (1 0 -1 0)", "uniaxial strain normal to (1 1 -2 0)", "biaxial tension in (0 0 0 1)", "biaxial tension in (1 0 -1 0)", "biaxial tension in (1 1 -2 0)", "hydrostatic tension"], "about": "The ideal strength is the first peak of the true stress against the engineering strain, along a path that keeps the cell's periodicity and the symmetry that the load leaves. It is an upper bound for a crystal with no defects, and real ones usually fail far below it. Each functional followed its own path in VASP 6.6.1 (a patched build), but any value of HSE06's is an estimate from a single point. Values of this sort haven't been checked against measurements."}, {"for": ["shear on (0 0 0 1) along [1 -1 0 0]", "shear on (0 0 0 1) along [2 -1 -1 0]", "shear on (1 0 -1 0) along [-1 2 -1 0]", "shear on (1 0 -1 0) along [0 0 0 1]", "shear on (1 0 -1 1) along [-1 2 -1 0]", "shear on (1 1 -2 0) along [0 0 0 1]", "shear on (1 1 -2 2) along [-1 -1 2 3]", "shear on (1 1 -2 2) along [1 1 -2 -3]"], "about": "The ideal strength is the first peak of the true stress against the engineering strain, along a path that keeps the cell's periodicity and the symmetry that the load leaves. It is an upper bound for a crystal with no defects, and real ones usually fail far below it. Each functional followed its own path in VASP 6.6.1 (a patched build), but any value of HSE06's is an estimate from a single point. On the cases calculated so far, the main method missed its check against published measurements, most of them taken from abstracts or at second hand: a crystal's lowest limit in shear differed from the stress at an indenter's first pop-in by 38% (1.9 GPa) at the median of 22 crystals, and was the higher in 12, and the order was right in 83% of the pairs whose measurements differ by over 30%."}], "members": [{"member": "tension along [0 0 0 1]", "r2SCAN": 28.0, "PBEsol": 27.2, "RPBE": 17.3, "HSE06": 25.7}, {"member": "tension along [1 0 -1 0]", "r2SCAN": 17.9, "PBEsol": 18.4, "RPBE": 19.4, "HSE06": 20.2}, {"member": "tension along [1 0 -1 1]", "r2SCAN": 22.6, "PBEsol": 21.7, "RPBE": 17.0, "HSE06": 24.8}, {"member": "tension along [2 -1 -1 0]", "r2SCAN": 15.9, "PBEsol": 16.1, "RPBE": 17.0, "HSE06": 18.1}, {"member": "tension along [2 -1 -1 3]", "r2SCAN": 20.2, "PBEsol": 20.0, "RPBE": 17.8, "HSE06": 22.8}, {"member": "compression along [0 0 0 1]", "r2SCAN": 7.46, "PBEsol": 7.73, "RPBE": 8.47, "HSE06": 8.27}, {"member": "compression along [1 0 -1 0]", "r2SCAN": 11.2, "PBEsol": 11.0, "RPBE": 12.1, "HSE06": 12.7}, {"member": "compression along [2 -1 -1 0]", "note": "In r²SCAN the path becomes unstable at about 13.8% strain and 21.7 GPa, which is 20% of its highest stress, by a long elastic wave that runs along about (0, 0, 1) in x, y and z and moves the atoms along (0, 1, 0). Beyond that the crystal would leave this path. It may fail there, or turn into a less symmetric form that carries more, which wasn't followed. In r²SCAN there is no peak. The stress hadn't clearly fallen at a strain of 30.0%, where the path was ended. Its highest was 106.5 GPa. In PBEsol there is no peak. The stress hadn't clearly fallen at a strain of 30.0%, where the path was ended. Its highest was 99.8 GPa. In RPBE there is no peak. The stress hadn't clearly fallen at a strain of 30.0%, where the path was ended. Its highest was 87.8 GPa."}, {"member": "shear on (0 0 0 1) along [1 -1 0 0]", "r2SCAN": 8.28, "PBEsol": 7.98, "RPBE": 8.33, "HSE06": 9.37}, {"member": "shear on (0 0 0 1) along [2 -1 -1 0]", "r2SCAN": 7.05, "PBEsol": 6.82, "RPBE": 7.25, "HSE06": 8.03}, {"member": "shear on (1 0 -1 0) along [-1 2 -1 0]", "r2SCAN": 6.84, "PBEsol": 6.91, "RPBE": 7.46, "HSE06": 7.84}, {"member": "shear on (1 0 -1 0) along [0 0 0 1]", "note": "In r²SCAN the path becomes unstable at about 29.9% strain and 11.0 GPa, which is 96% of its highest stress, by a long elastic wave that runs along about (-0.9, 0.1, 0.5) in x, y and z and moves the atoms along (0.3, 0.2, 0.9). Beyond that the crystal would leave this path. It may fail there, or turn into a less symmetric form that carries more, which wasn't followed.", "r2SCAN": 11.5, "PBEsol": 11.1, "RPBE": 11.3, "HSE06": 13.4}, {"member": "shear on (1 0 -1 1) along [-1 2 -1 0]", "r2SCAN": 7.99, "PBEsol": 7.94, "RPBE": 8.56, "HSE06": 9.09}, {"member": "shear on (1 1 -2 0) along [0 0 0 1]", "note": "In r²SCAN the path becomes unstable at about 27.3% strain and 9.84 GPa, which is 97% of its highest stress, by a long elastic wave that runs along about (-0.8, 0, 0.5) in x, y and z and moves the atoms along (-0.3, 0, -0.9). Beyond that the crystal would leave this path. It may fail there, or turn into a less symmetric form that carries more, which wasn't followed.", "r2SCAN": 10.2, "PBEsol": 9.83, "RPBE": 10.7, "HSE06": 11.7}, {"member": "shear on (1 1 -2 2) along [-1 -1 2 3]", "r2SCAN": 7.65, "PBEsol": 7.45, "RPBE": 7.84, "HSE06": 8.7}, {"member": "shear on (1 1 -2 2) along [1 1 -2 -3]", "r2SCAN": 5.69, "PBEsol": 5.82, "RPBE": 6.33, "HSE06": 6.29}, {"member": "uniaxial strain normal to (0 0 0 1)", "r2SCAN": 23.7, "PBEsol": 22.9, "RPBE": 15.7, "HSE06": 22.3}, {"member": "uniaxial strain normal to (1 0 -1 0)", "r2SCAN": 25.8, "PBEsol": 24.7, "RPBE": 17.8, "HSE06": 24.6}, {"member": "uniaxial strain normal to (1 1 -2 0)", "note": "In r²SCAN the path becomes unstable at very roughly 18.4% strain and 26.5 GPa, which is 96% of its highest stress, by a long elastic wave that runs along about (0, -1, 0) in x, y and z and moves the atoms along (0, 0, 1), or else by a phonon at Γ, which is imaginary in the same test. The tests place it only between 26.3 and 27.5 GPa. Beyond that the crystal would leave this path. It may fail there, or turn into a less symmetric form that carries more, which wasn't followed.", "r2SCAN": 27.6, "PBEsol": 26.3, "RPBE": 19.8, "HSE06": 26.6}, {"member": "biaxial tension in (0 0 0 1)", "r2SCAN": 10.2, "PBEsol": 10.3, "RPBE": 11.0, "HSE06": 11.4}, {"member": "biaxial tension in (1 0 -1 0)", "note": "In r²SCAN the path becomes unstable at about 12.8% strain and 21.5 GPa, which is 96% of its highest stress, by a long elastic wave that runs along about (0, -1, 0) in x, y and z and moves the atoms along (0, 1, 0). Beyond that the crystal would leave this path. It may fail there, or turn into a less symmetric form that carries more, which wasn't followed.", "r2SCAN": 22.3, "PBEsol": 21.7, "RPBE": 16.2, "HSE06": 22.5}, {"member": "biaxial tension in (1 1 -2 0)", "r2SCAN": 25.0, "PBEsol": 23.7, "RPBE": 17.3, "HSE06": 23.8}, {"member": "hydrostatic tension", "r2SCAN": 22.9, "PBEsol": 21.8, "RPBE": 16.1, "HSE06": 21.7}], "agreement": {"margin": 0.2, "all methods": {"on_each_member's_sign": {"agree": 22, "disagree": 0}, "on_each_pair's_order": {"agree": 194, "disagree": 30, "too_close_to_tell": 7}}, "PBEsol against r2SCAN": {"on_each_member's_sign": {"agree": 22, "disagree": 0}, "on_each_pair's_order": {"agree": 223, "disagree": 0, "too_close_to_tell": 8}, "mean_difference": -0.39, "mean_absolute_difference_as_percent_of_the_mean_size": 3.2, "mean_absolute_difference_in_changes_between_members_as_percent_of_their_mean_size": 6.7}, "RPBE against r2SCAN": {"on_each_member's_sign": {"agree": 22, "disagree": 0}, "on_each_pair's_order": {"agree": 197, "disagree": 26, "too_close_to_tell": 8}, "mean_difference": -2.51, "mean_absolute_difference_as_percent_of_the_mean_size": 20.6, "mean_absolute_difference_in_changes_between_members_as_percent_of_their_mean_size": 48.7}, "HSE06 against r2SCAN": {"on_each_member's_sign": {"agree": 22, "disagree": 0}, "on_each_pair's_order": {"agree": 218, "disagree": 8, "too_close_to_tell": 5}, "mean_difference": 0.633, "mean_absolute_difference_as_percent_of_the_mean_size": 8.8, "mean_absolute_difference_in_changes_between_members_as_percent_of_their_mean_size": 17.5}}}, {"quantity": "the strain at the peak, in per cent", "methods_and_checks": [{"for": ["tension along [0 0 0 1]", "tension along [1 0 -1 0]", "tension along [1 0 -1 1]", "tension along [2 -1 -1 0]", "tension along [2 -1 -1 3]"], "about": "The ideal strength is the first peak of the true stress against the engineering strain, along a path that keeps the cell's periodicity and the symmetry that the load leaves. It is an upper bound for a crystal with no defects, and real ones usually fail far below it. Each functional followed its own path in VASP 6.6.1 (a patched build), but any value of HSE06's is an estimate from a single point. On the cases calculated so far, the main method missed its check against published measurements, most of them taken from abstracts or at second hand: the limit in tension should be at least the strength of the best whiskers, nanowires and sheets, and was 2.4 times that at the median of 31 axes. But it was over 10% below in 5, mostly fcc metals along [1 1 0], whose measurements are themselves doubtful. Over all, the order was right in 84% of the pairs whose measurements differ by over 30%."}, {"for": ["compression along [0 0 0 1]", "compression along [1 0 -1 0]", "compression along [2 -1 -1 0]", "uniaxial strain normal to (0 0 0 1)", "uniaxial strain normal to (1 0 -1 0)", "uniaxial strain normal to (1 1 -2 0)", "biaxial tension in (0 0 0 1)", "biaxial tension in (1 0 -1 0)", "biaxial tension in (1 1 -2 0)", "hydrostatic tension"], "about": "The ideal strength is the first peak of the true stress against the engineering strain, along a path that keeps the cell's periodicity and the symmetry that the load leaves. It is an upper bound for a crystal with no defects, and real ones usually fail far below it. Each functional followed its own path in VASP 6.6.1 (a patched build), but any value of HSE06's is an estimate from a single point. Values of this sort haven't been checked against measurements."}, {"for": ["shear on (0 0 0 1) along [1 -1 0 0]", "shear on (0 0 0 1) along [2 -1 -1 0]", "shear on (1 0 -1 0) along [-1 2 -1 0]", "shear on (1 0 -1 0) along [0 0 0 1]", "shear on (1 0 -1 1) along [-1 2 -1 0]", "shear on (1 1 -2 0) along [0 0 0 1]", "shear on (1 1 -2 2) along [-1 -1 2 3]", "shear on (1 1 -2 2) along [1 1 -2 -3]"], "about": "The ideal strength is the first peak of the true stress against the engineering strain, along a path that keeps the cell's periodicity and the symmetry that the load leaves. It is an upper bound for a crystal with no defects, and real ones usually fail far below it. Each functional followed its own path in VASP 6.6.1 (a patched build), but any value of HSE06's is an estimate from a single point. On the cases calculated so far, the main method missed its check against published measurements, most of them taken from abstracts or at second hand: a crystal's lowest limit in shear differed from the stress at an indenter's first pop-in by 38% (1.9 GPa) at the median of 22 crystals, and was the higher in 12, and the order was right in 83% of the pairs whose measurements differ by over 30%."}], "members": [{"member": "tension along [0 0 0 1]", "r2SCAN": 16.6, "PBEsol": 16.5, "RPBE": 12.5}, {"member": "tension along [1 0 -1 0]", "r2SCAN": 14.5, "PBEsol": 15.0, "RPBE": 18.1}, {"member": "tension along [1 0 -1 1]", "r2SCAN": 20.0, "PBEsol": 19.3, "RPBE": 16.2}, {"member": "tension along [2 -1 -1 0]", "r2SCAN": 17.5, "PBEsol": 17.5, "RPBE": 21.2}, {"member": "tension along [2 -1 -1 3]", "r2SCAN": 20.0, "PBEsol": 19.2, "RPBE": 20.0}, {"member": "compression along [0 0 0 1]", "r2SCAN": 8.0, "PBEsol": 9.2, "RPBE": 10.0}, {"member": "compression along [1 0 -1 0]", "r2SCAN": 14.0, "PBEsol": 14.0, "RPBE": 16.0}, {"member": "compression along [2 -1 -1 0]", "note": "In r²SCAN the path becomes unstable at about 13.8% strain and 21.7 GPa, which is 20% of its highest stress, by a long elastic wave that runs along about (0, 0, 1) in x, y and z and moves the atoms along (0, 1, 0). Beyond that the crystal would leave this path. It may fail there, or turn into a less symmetric form that carries more, which wasn't followed. In r²SCAN there is no peak. The stress hadn't clearly fallen at a strain of 30.0%, where the path was ended. Its highest was 106.5 GPa. In PBEsol there is no peak. The stress hadn't clearly fallen at a strain of 30.0%, where the path was ended. Its highest was 99.8 GPa. In RPBE there is no peak. The stress hadn't clearly fallen at a strain of 30.0%, where the path was ended. Its highest was 87.8 GPa."}, {"member": "shear on (0 0 0 1) along [1 -1 0 0]", "r2SCAN": 31.5, "PBEsol": 33.3, "RPBE": 33.5}, {"member": "shear on (0 0 0 1) along [2 -1 -1 0]", "r2SCAN": 26.7, "PBEsol": 26.7, "RPBE": 28.0}, {"member": "shear on (1 0 -1 0) along [-1 2 -1 0]", "r2SCAN": 24.5, "PBEsol": 24.5, "RPBE": 26.2}, {"member": "shear on (1 0 -1 0) along [0 0 0 1]", "note": "In r²SCAN the path becomes unstable at about 29.9% strain and 11.0 GPa, which is 96% of its highest stress, by a long elastic wave that runs along about (-0.9, 0.1, 0.5) in x, y and z and moves the atoms along (0.3, 0.2, 0.9). Beyond that the crystal would leave this path. It may fail there, or turn into a less symmetric form that carries more, which wasn't followed.", "r2SCAN": 32.6, "PBEsol": 33.2, "RPBE": 35.0}, {"member": "shear on (1 0 -1 1) along [-1 2 -1 0]", "r2SCAN": 26.4, "PBEsol": 26.9, "RPBE": 28.0}, {"member": "shear on (1 1 -2 0) along [0 0 0 1]", "note": "In r²SCAN the path becomes unstable at about 27.3% strain and 9.84 GPa, which is 97% of its highest stress, by a long elastic wave that runs along about (-0.8, 0, 0.5) in x, y and z and moves the atoms along (-0.3, 0, -0.9). Beyond that the crystal would leave this path. It may fail there, or turn into a less symmetric form that carries more, which wasn't followed.", "r2SCAN": 29.4, "PBEsol": 30.3, "RPBE": 31.5}, {"member": "shear on (1 1 -2 2) along [-1 -1 2 3]", "r2SCAN": 24.5, "PBEsol": 24.5, "RPBE": 24.5}, {"member": "shear on (1 1 -2 2) along [1 1 -2 -3]", "r2SCAN": 15.9, "PBEsol": 16.4, "RPBE": 17.5}, {"member": "uniaxial strain normal to (0 0 0 1)", "r2SCAN": 13.5, "PBEsol": 13.4, "RPBE": 11.1}, {"member": "uniaxial strain normal to (1 0 -1 0)", "r2SCAN": 16.5, "PBEsol": 16.4, "RPBE": 13.5}, {"member": "uniaxial strain normal to (1 1 -2 0)", "note": "In r²SCAN the path becomes unstable at very roughly 18.4% strain and 26.5 GPa, which is 96% of its highest stress, by a long elastic wave that runs along about (0, -1, 0) in x, y and z and moves the atoms along (0, 0, 1), or else by a phonon at Γ, which is imaginary in the same test. The tests place it only between 26.3 and 27.5 GPa. Beyond that the crystal would leave this path. It may fail there, or turn into a less symmetric form that carries more, which wasn't followed.", "r2SCAN": 24.0, "PBEsol": 21.0, "RPBE": 21.0}, {"member": "biaxial tension in (0 0 0 1)", "r2SCAN": 6.0, "PBEsol": 6.5, "RPBE": 8.0}, {"member": "biaxial tension in (1 0 -1 0)", "note": "In r²SCAN the path becomes unstable at about 12.8% strain and 21.5 GPa, which is 96% of its highest stress, by a long elastic wave that runs along about (0, -1, 0) in x, y and z and moves the atoms along (0, 1, 0). Beyond that the crystal would leave this path. It may fail there, or turn into a less symmetric form that carries more, which wasn't followed.", "r2SCAN": 14.0, "PBEsol": 14.6, "RPBE": 12.0}, {"member": "biaxial tension in (1 1 -2 0)", "r2SCAN": 13.5, "PBEsol": 13.3, "RPBE": 11.4}, {"member": "hydrostatic tension", "r2SCAN": 10.2, "PBEsol": 10.0, "RPBE": 8.2}], "agreement": {"margin": 2.0, "all methods": {"on_each_member's_sign": {"agree": 22, "disagree": 0}, "on_each_pair's_order": {"agree": 179, "disagree": 4, "too_close_to_tell": 48}}, "PBEsol against r2SCAN": {"on_each_member's_sign": {"agree": 22, "disagree": 0}, "on_each_pair's_order": {"agree": 194, "disagree": 0, "too_close_to_tell": 37}, "mean_difference": 0.0864, "mean_absolute_difference_as_percent_of_the_mean_size": 2.9, "mean_absolute_difference_in_changes_between_members_as_percent_of_their_mean_size": 10.3}, "RPBE against r2SCAN": {"on_each_member's_sign": {"agree": 22, "disagree": 0}, "on_each_pair's_order": {"agree": 180, "disagree": 4, "too_close_to_tell": 47}, "mean_difference": 0.164, "mean_absolute_difference_as_percent_of_the_mean_size": 11.5, "mean_absolute_difference_in_changes_between_members_as_percent_of_their_mean_size": 32.5}}}]}